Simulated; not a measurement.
{"material": "Pm-3m LuPd(100) on Cm AlGa₃N₄(010) [wurtzite (11-20)]", "family": "metals on semiconductors and insulators", "design": {"substrate": "AlGa3N4", "film": "LuPd", "fit": 1}, "method": "One abrupt interface between two stoichiometric slabs in vacuum, at 0 K, with the film strained to the substrate. Indices are on the axes of each space group's standard setting. Each crystal was relaxed beforehand in r²SCAN+rVV10 in VASP. The learned potential PET-MAD ranked its faces and endings, and with D3 chose the arrangement, and but for magnetic metals and some other magnets set the film's thinning and inner displacements and each slab's far face, which DFT holds as they are. r²SCAN+rVV10 in our DFT code (PAW, 480 eV, dipole correction) relaxed up to 6 Å on each side of the interface, and the same atoms of each slab alone, for up to three pairs of endings. The values are those of the pair with the highest work of separation less the cost of its two cuts, which is the potential's less what the bare slabs gain in DFT. Band edges are those of the unstrained bulk crystals in HSE06, plus any spin–orbit shift from r²SCAN in VASP, lined up by the atoms' potentials in each slab's middle, and followed to the interface along any field there.", "check_against_measurements": {"summary": "The barriers were compared with published measurements on 249 pairs, whatever face was measured and with a pair's two barriers related by its measured gap, and were 0.45 eV off for electrons and 0.53 for holes (root mean square), with the largest misses on wide gaps. Their differences between two substrates under one metal beat predicting none, though for electrons only narrowly without the gaps of over 5 eV, but those between two metals on one substrate didn't: they were 0.44 eV off against 0.38, though 70% of those measured at 0.2 eV or more had the right sign. The works were compared with those of 62 pairs, mostly from liquid drops on ceramics or glass and then raised by 28% (the median by which the solid metals' calculated surface energies exceed their liquids' measured surface tensions), and were 0.76 J/m² too high on average, most of all on nitrides, SiC and diamond, and their differences were worse than predicting none (1.04 against 0.54 J/m²). The dipole is unchecked. Where two metals' barriers were calculated to differ by 0.65 eV or more, the measured difference was typically a third of that, so a ranking of metals is the calculation's, and may not hold in real contacts. The 25 electron barriers that were calculated at 0.6 eV or less, with 1.5 eV or more for holes, were 0.5 eV too low on average. About a fifth of the library was added after this comparison: most of its magnets, ordered alloys and semimetals, every crystal of over 24 atoms, and those with Pr, Nd or a noble gas. Eleven electron barriers with those metals, seven of them Cr's, were then 0.77 eV off, or 0.43 without Cr on BN, which was 2.2 eV too low. Three more were stopped unfinished.", "properties": {"electron barrier": {"bar": "missed, with an error in a change of substrate of 0.63 eV, against a bar of 0.40 and 1.31 for predicting no change", "least_change_taken_as_resolved": "0.65 eV"}, "hole barrier": {"bar": "missed, with an error in a change of substrate of 0.80 eV, against a bar of 0.40 and 1.71 for predicting no change", "least_change_taken_as_resolved": "0.8 eV"}}, "failed": {"a barrier's change between two metals on one substrate": "an error of 0.44 eV, against a bar of 0.40 and 0.38 for predicting no change", "work of separation": "an error in a change of 1.04 J/m², against a bar of 0.45 and 0.54 for predicting no change"}}, "known_limit": "Against measurements of liquid metals on crystals with a gap, this method's works of separation did worse than predicting no change. They are those of ideal, clean faces, and can be many times the measured ones, above all on diamond, SiC and nitrides. Where our DFT code holds a lanthanide's 4f shell in the core, it uses pslibrary's PAW files with an added f projector. That projector was set by agreement with VASP, so a repeat in VASP isn't wholly independent. Our DFT code often warns that a k-mesh, which is shifted off Γ, lacks the crystal's symmetry. For 107 bulk crystals with that warning, the HSE06 gaps were within 0.1 eV of VASP's. Its effect on the slabs is untested.", "warnings": ["The 4f electrons of Lu are held in the core, as for a trivalent atom, by pslibrary's PAW files with an added f projector that was set by agreement with VASP.", "AlGa₃N₄ is a small ordered cell, which stands for a crystal whose mixed atoms are usually disordered. Its gap and band edges may differ from a random one's by a few tenths of an eV.", "Nothing tests how far the two crystals would react in time, or whether this interface could be grown. Other faces, endings or oxygen contents can give very different values."], "caution": "Some of these results are doubtful; see the notes after them.", "substrate": {"formula": "AlGa3N4", "space_group": "Cm", "lattice_lengths_A": [11.642, 3.161, 5.475], "face": "(010)", "cells_in_the_ending": 1, "outer_planes_before_relaxing": "AlGa₃N₄, AlGa₃N₄ at 1.6 Å", "on_the_relaxed_bare_face": "each element's outermost atom lies at a depth of 0.0 Å for N, 0.2 Å for Ga and 0.3 Å for Al", "hse06_gap_eV": 3.73, "r2scan_rvv10_gap_without_spin_orbit_coupling_eV": 2.87, "spin_orbit_coupling_included": true, "bare_ionisation_energy_eV": 6.68, "bare_electron_affinity_eV": 2.95}, "film": {"formula": "LuPd", "space_group": "Pm-3m", "lattice_lengths_A": [3.395, 3.395, 3.395], "face": "(100)", "cells_in_the_ending": 1, "outer_planes_before_relaxing": "Lu, Pd at 1.7 Å", "on_the_relaxed_bare_face": "each element's outermost atom lies at a depth of 0.0 Å for Lu and 1.5 Å for Pd", "note": "The lattice lengths are the unstrained crystal's, and the bare levels the strained film's.", "bare_work_function_eV": 3.76}, "fit": "10 cells of LuPd(100) on 2 of AlGa₃N₄(010), with [03-1] along [101], in 112.5 Å² and 272 atoms; the film is strained by +2.0% and −4.3% in the plane and +1.5% along its normal", "values": {"electron_barrier_eV": 0.96, "hole_barrier_eV": 2.77, "work_of_separation_J_per_m2": 2.96, "shortest_distance_across_A": 2.14, "interface_dipole_eV": -0.16}, "standard_errors": {}, "definitions": {"electron_barrier_eV": "The substrate's conduction edge less the Fermi level.", "hole_barrier_eV": "The Fermi level less the substrate's valence edge.", "work_of_separation_J_per_m2": "The energy to part the interface into two relaxed slabs, with the film still strained.", "shortest_distance_across_A": "The shortest distance between an atom of the substrate and one of the film.", "interface_dipole_eV": "How far joining raises the film's levels against the substrate's, from where a common vacuum level puts them."}, "search": ["the learned potential PET-MAD, with D3's dispersion, relaxed 32 placings of 2 pairs of endings, and has a work of separation of 3.05 J/m² for this one", "AlGa₃N₄ ends, before relaxing and in one cell of its face, in AlGa₃N₄, AlGa₃N₄ at 1.6 Å", "LuPd ends, before relaxing and in one cell of its face, in Lu, Pd at 1.7 Å", "AlGa₃N₄'s indices are on its ordered cell's axes, and its (010) is the (11-20) face of its parent wurtzite"], "other_endings": ["in the same DFT with LuPd ending in Pd, Lu at 1.7 Å, which ranks 1.09 J/m² behind: electron barrier 1.54 eV, hole barrier 2.19 eV, dipole +0.08 eV and work of separation 1.87 J/m², with a bare work function of 4.57 eV for LuPd and Lu–N nearest across (its joined cell's furthest atom, of Lu, moved 1.39 Å; less sure, for a rearranged joined cell)"], "bonding": "shortest distance across 2.14 Å (Lu–N, the film's atom first); contacts within 1.17 times their covalent radii and 0.7 Å of both atoms' shortest: Lu–N 14.2 per nm² at 2.14–2.93 Å, Lu–Ga 10.7 per nm² at 2.71–3.00 Å, Lu–Al 1.8 per nm² at 2.73–2.99 Å, Pd–Ga 0.9 per nm² at 2.87 Å", "structure": {"cell_A": [[0.001, 10.274, 0.0], [-10.951, 0.0, 0.0], [0.0, 0.0, 44.8]], "symbols": "Ga Ga Ga Al N N N N Ga Ga Ga Al N N N N Ga Ga Ga Al N N N N Ga Ga Ga Al N N N N Ga Ga Ga Al N N N N Ga Ga Ga Al N N N N Ga Ga Ga Al N N N N Ga Ga Ga Al N N N N Ga Ga Ga Al N N N N Ga Ga Ga Al N N N N Ga Ga Ga Al N N N N Ga Ga Ga Al N N N N Ga Ga Ga Al N N N N Ga Ga Ga Al N N N N Ga Ga Ga Al N N N N Ga Ga Ga Al N N N N Ga Ga Ga Al N N N N Ga Ga Ga Al N N N N Ga Ga Ga Al N N N N Ga Ga Ga Al N N N N Ga Ga Ga Al N N N N Ga Ga Ga Al N N N N Ga Ga Ga Al N N N N Ga Ga Ga Al N N N N Pd Lu Pd Lu Pd Lu Pd Lu Pd Lu Pd Lu Pd Lu Pd Lu Pd Lu Pd Lu Pd Lu Pd Lu Pd Lu Pd Lu Pd Lu Pd Lu Pd Lu Pd Lu Pd Lu Pd Lu Pd Lu Pd Lu Pd Lu Pd Lu Pd Lu Pd Lu Pd Lu Pd Lu Pd Lu Pd Lu Pd Lu Pd Lu Pd Lu Pd Lu Pd Lu Pd Lu Pd Lu Pd Lu Pd Lu Pd Lu", "substrate_atoms": 192, "positions_from_the_learned_potential_A": [[-2.94, 5.03, 7.0], [-4.39, 2.45, 7.02], [-2.92, 10.17, 7.0], [-4.38, 7.61, 7.04], [-2.72, 3.22, 6.86], [-4.6, 0.65, 6.75], [-2.76, 8.36, 6.81], [-4.57, 5.85, 6.8], [-0.03, 0.0, 8.32], [-1.81, 7.72, 8.33], [-5.49, 5.15, 8.32], [-1.81, 2.59, 8.35], [-5.44, 8.32, 8.39], [-1.83, 5.78, 8.36], [-0.04, 3.2, 8.37], [-1.83, 0.69, 8.36], [-2.74, 5.14, 9.97], [-4.56, 2.58, 9.98], [-2.74, 0.01, 9.98], [-4.55, 7.72, 9.98], [-2.69, 3.17, 9.96], [-4.58, 0.63, 9.94], [-2.76, 8.34, 9.95], [-4.57, 5.81, 9.95], [0.0, 10.27, 11.54], [-1.82, 7.72, 11.54], [-5.47, 5.16, 11.54], [-1.82, 2.59, 11.54], [-5.43, 8.31, 11.54], [-1.82, 5.77, 11.54], [-0.03, 3.21, 11.54], [-1.82, 0.69, 11.54], [-2.74, 5.14, 13.12], [-4.56, 2.58, 13.12], [-2.73, 0.02, 13.12], [-4.56, 7.72, 13.12], [-2.7, 3.17, 13.12], [-4.56, 0.64, 13.12], [-2.77, 8.34, 13.12], [-4.55, 5.83, 13.12], [0.0, 10.27, 14.7], [-1.82, 7.72, 14.7], [-5.47, 5.16, 14.7], [-1.82, 2.59, 14.7], [-5.43, 8.31, 14.7], [-1.82, 5.77, 14.7], [-0.03, 3.21, 14.7], [-1.82, 0.69, 14.7], [-2.74, 5.14, 16.28], [-4.56, 2.58, 16.28], [-2.73, 0.02, 16.28], [-4.56, 7.72, 16.28], [-2.7, 3.17, 16.28], [-4.56, 0.64, 16.28], [-2.77, 8.34, 16.28], [-4.55, 5.83, 16.28], [0.0, 10.27, 17.86], [-1.82, 7.72, 17.86], [-5.47, 5.16, 17.86], [-1.82, 2.59, 17.86], [-5.43, 8.31, 17.86], [-1.82, 5.77, 17.86], [-0.03, 3.21, 17.86], [-1.82, 0.69, 17.86], [-2.73, 5.14, 19.45], [-4.56, 2.58, 19.41], [-2.73, 0.02, 19.42], [-4.55, 7.73, 19.43], [-2.7, 3.19, 19.44], [-4.56, 0.64, 19.44], [-2.77, 8.34, 19.44], [-4.55, 5.83, 19.45], [-10.95, 10.27, 20.97], [-1.83, 7.7, 21.01], [-5.45, 5.16, 21.0], [-1.81, 2.59, 20.99], [-5.43, 8.32, 21.02], [-1.84, 5.76, 21.09], [-0.03, 3.19, 21.05], [-1.8, 0.7, 21.0], [-2.71, 5.18, 22.72], [-4.49, 2.58, 22.49], [-2.7, 0.0, 22.54], [-4.59, 7.75, 22.62], [-2.65, 3.19, 22.6], [-4.52, 0.64, 22.55], [-2.79, 8.35, 22.55], [-4.56, 5.84, 22.63], [-10.79, 10.22, 24.2], [-1.9, 8.1, 24.28], [-5.55, 5.08, 24.12], [-1.84, 2.41, 24.09], [-5.4, 8.25, 24.3], [-1.99, 5.88, 24.41], [-0.08, 2.99, 24.44], [-1.79, 0.54, 24.21], [-8.41, 5.03, 7.0], [-9.87, 2.45, 7.02], [-8.39, 10.17, 7.0], [-9.86, 7.61, 7.04], [-8.2, 3.22, 6.86], [-10.07, 0.65, 6.75], [-8.24, 8.36, 6.81], [-10.05, 5.85, 6.8], [-5.5, 0.0, 8.32], [-7.28, 7.72, 8.33], [-0.01, 5.15, 8.32], [-7.29, 2.59, 8.35], [-10.91, 8.32, 8.39], [-7.3, 5.78, 8.36], [-5.52, 3.2, 8.37], [-7.3, 0.69, 8.36], [-8.22, 5.14, 9.97], [-10.03, 2.58, 9.98], [-8.21, 0.01, 9.98], [-10.03, 7.72, 9.98], [-8.17, 3.17, 9.96], [-10.05, 0.63, 9.94], [-8.24, 8.34, 9.95], [-10.04, 5.81, 9.95], [-5.47, 10.27, 11.54], [-7.3, 7.72, 11.54], [-10.94, 5.16, 11.54], [-7.3, 2.59, 11.54], [-10.91, 8.31, 11.54], [-7.3, 5.77, 11.54], [-5.51, 3.21, 11.54], [-7.29, 0.69, 11.54], [-8.21, 5.14, 13.12], [-10.04, 2.58, 13.12], [-8.2, 0.02, 13.12], [-10.03, 7.72, 13.12], [-8.17, 3.17, 13.12], [-10.04, 0.64, 13.12], [-8.25, 8.34, 13.12], [-10.03, 5.83, 13.12], [-5.47, 10.27, 14.7], [-7.3, 7.72, 14.7], [-10.94, 5.16, 14.7], [-7.3, 2.59, 14.7], [-10.91, 8.31, 14.7], [-7.3, 5.77, 14.7], [-5.51, 3.21, 14.7], [-7.29, 0.69, 14.7], [-8.21, 5.14, 16.28], [-10.04, 2.58, 16.28], [-8.2, 0.02, 16.28], [-10.03, 7.72, 16.28], [-8.17, 3.17, 16.28], [-10.04, 0.64, 16.28], [-8.25, 8.34, 16.28], [-10.03, 5.83, 16.28], [-5.47, 10.27, 17.86], [-7.3, 7.72, 17.86], [-10.94, 5.16, 17.86], [-7.3, 2.59, 17.86], [-10.91, 8.31, 17.86], [-7.3, 5.77, 17.86], [-5.51, 3.21, 17.86], [-7.29, 0.69, 17.86], [-8.22, 5.14, 19.41], [-10.04, 2.59, 19.43], [-8.2, 0.02, 19.43], [-10.03, 7.71, 19.4], [-8.19, 3.18, 19.43], [-10.03, 0.65, 19.43], [-8.25, 8.34, 19.44], [-10.04, 5.81, 19.47], [-5.47, 10.27, 20.99], [-7.27, 7.72, 20.97], [-0.02, 5.14, 21.05], [-7.31, 2.58, 20.97], [-10.92, 8.32, 20.96], [-7.29, 5.78, 21.0], [-5.52, 3.21, 20.99], [-7.29, 0.69, 21.04], [-8.24, 5.17, 22.5], [-10.12, 2.51, 22.63], [-8.15, 10.27, 22.64], [-10.0, 7.76, 22.45], [-8.27, 3.18, 22.57], [-10.01, 0.58, 22.56], [-8.22, 8.32, 22.56], [-10.05, 5.86, 22.61], [-5.3, 0.12, 24.21], [-7.44, 7.64, 24.19], [-10.95, 6.17, 24.36], [-7.13, 2.5, 23.88], [-10.88, 8.17, 24.06], [-7.48, 5.58, 24.22], [-5.45, 3.15, 24.02], [-7.21, 0.66, 24.23], [-7.67, 7.18, 38.05], [-9.86, 8.2, 36.57], [-7.67, 7.18, 34.77], [-9.86, 8.21, 33.07], [-7.67, 7.18, 31.35], [-10.03, 8.14, 29.67], [-7.84, 7.49, 28.28], [-9.86, 8.38, 26.14], [-4.38, 8.21, 38.05], [-6.57, 9.23, 36.57], [-4.38, 8.21, 34.77], [-6.57, 9.24, 33.07], [-4.38, 8.21, 31.35], [-6.49, 9.31, 29.73], [-4.34, 8.24, 28.06], [-6.29, 8.95, 26.33], [-1.1, 9.23, 38.05], [-3.29, 10.26, 36.57], [-1.1, 9.24, 34.77], [-3.29, 10.27, 33.07], [-1.1, 9.24, 31.35], [-3.2, 0.02, 29.61], [-1.01, 9.41, 27.94], [-2.96, 10.17, 26.05], [-6.57, 4.1, 38.05], [-8.76, 5.12, 36.57], [-6.57, 4.1, 34.77], [-8.76, 5.13, 33.07], [-6.57, 4.1, 31.35], [-8.71, 5.13, 29.59], [-6.54, 3.7, 28.0], [-9.27, 4.07, 25.06], [-3.29, 5.12, 38.05], [-5.48, 6.15, 36.57], [-3.29, 5.13, 34.77], [-5.48, 6.16, 33.07], [-3.29, 5.13, 31.35], [-5.53, 6.15, 29.57], [-3.47, 5.09, 27.97], [-7.07, 5.78, 26.4], [-0.0, 6.15, 38.05], [-2.19, 7.18, 36.57], [-0.0, 6.15, 34.77], [-2.19, 7.18, 33.07], [-0.0, 6.16, 31.35], [-2.2, 7.15, 29.4], [-10.12, 5.83, 27.19], [-3.83, 6.79, 25.66], [-5.48, 1.01, 38.05], [-7.67, 2.04, 36.57], [-5.48, 1.02, 34.77], [-7.67, 2.05, 33.07], [-5.48, 1.02, 31.35], [-7.67, 1.99, 29.75], [-5.31, 0.94, 27.8], [-7.76, 1.42, 26.33], [-2.19, 2.04, 38.05], [-4.38, 3.07, 36.57], [-2.19, 2.04, 34.77], [-4.38, 3.07, 33.07], [-2.19, 2.05, 31.35], [-4.37, 3.04, 29.67], [-2.41, 2.18, 27.75], [-4.59, 3.12, 26.05], [-9.86, 3.07, 38.05], [-1.1, 4.1, 36.57], [-9.86, 3.07, 34.77], [-1.1, 4.1, 33.07], [-9.86, 3.07, 31.35], [-1.02, 4.14, 29.5], [-9.57, 3.1, 27.94], [-1.42, 4.56, 26.14], [-8.76, 10.26, 38.05], [-0.0, 1.01, 36.57], [-8.76, 10.26, 34.77], [-0.0, 1.02, 33.07], [-8.76, 10.27, 31.35], [-0.03, 1.08, 29.7], [-8.9, 10.19, 28.18], [-0.12, 1.52, 26.4]], "relaxed_positions_A": [[-2.94, 5.03, 7.0], [-4.39, 2.45, 7.02], [-2.92, 10.17, 7.0], [-4.38, 7.61, 7.04], [-2.72, 3.22, 6.86], [-4.6, 0.65, 6.75], [-2.76, 8.36, 6.81], [-4.57, 5.85, 6.8], [-0.03, 0.0, 8.32], [-1.81, 7.72, 8.33], [-5.49, 5.15, 8.32], [-1.81, 2.59, 8.35], [-5.44, 8.32, 8.39], [-1.83, 5.78, 8.36], [-0.04, 3.2, 8.37], [-1.83, 0.69, 8.36], [-2.74, 5.14, 9.97], [-4.56, 2.58, 9.98], [-2.74, 0.01, 9.98], [-4.55, 7.72, 9.98], [-2.69, 3.17, 9.96], [-4.58, 0.63, 9.94], [-2.76, 8.34, 9.95], [-4.57, 5.81, 9.95], [0.0, 10.27, 11.54], [-1.82, 7.72, 11.54], [-5.47, 5.16, 11.54], [-1.82, 2.59, 11.54], [-5.43, 8.31, 11.54], [-1.82, 5.77, 11.54], [-0.03, 3.21, 11.54], [-1.82, 0.69, 11.54], [-2.74, 5.14, 13.12], [-4.56, 2.58, 13.12], [-2.73, 0.02, 13.12], [-4.56, 7.72, 13.12], [-2.7, 3.17, 13.12], [-4.56, 0.64, 13.12], [-2.77, 8.34, 13.12], [-4.55, 5.83, 13.12], [0.0, 10.27, 14.7], [-1.82, 7.72, 14.7], [-5.47, 5.16, 14.7], [-1.82, 2.59, 14.7], [-5.43, 8.31, 14.7], [-1.82, 5.77, 14.7], [-0.03, 3.21, 14.7], [-1.82, 0.69, 14.7], [-2.74, 5.14, 16.28], [-4.56, 2.58, 16.28], [-2.73, 0.02, 16.28], [-4.56, 7.72, 16.28], [-2.7, 3.17, 16.28], [-4.56, 0.64, 16.28], [-2.77, 8.34, 16.28], [-4.55, 5.83, 16.28], [0.0, 10.27, 17.86], [-1.82, 7.72, 17.86], [-5.47, 5.16, 17.86], [-1.82, 2.59, 17.86], [-5.43, 8.31, 17.86], [-1.82, 5.77, 17.86], [-0.03, 3.21, 17.86], [-1.82, 0.69, 17.86], [-2.73, 5.14, 19.46], [-4.56, 2.58, 19.42], [-2.73, 0.01, 19.43], [-4.55, 7.73, 19.45], [-2.7, 3.18, 19.43], [-4.56, 0.64, 19.43], [-2.77, 8.34, 19.43], [-4.55, 5.83, 19.43], [-10.94, 10.26, 20.98], [-1.84, 7.7, 21.02], [-5.45, 5.16, 21.01], [-1.81, 2.59, 21.0], [-5.43, 8.31, 21.03], [-1.84, 5.76, 21.09], [-0.03, 3.19, 21.04], [-1.79, 0.7, 21.0], [-2.72, 5.17, 22.75], [-4.49, 2.59, 22.5], [-2.7, 0.0, 22.56], [-4.59, 7.74, 22.66], [-2.65, 3.19, 22.58], [-4.51, 0.66, 22.52], [-2.8, 8.35, 22.54], [-4.57, 5.83, 22.6], [-10.8, 10.21, 24.2], [-1.96, 8.11, 24.3], [-5.5, 5.12, 24.17], [-1.89, 2.4, 24.13], [-5.38, 8.2, 24.37], [-2.04, 5.89, 24.45], [-0.1, 2.96, 24.42], [-1.8, 0.53, 24.21], [-8.41, 5.03, 7.0], [-9.87, 2.45, 7.02], [-8.39, 10.17, 7.0], [-9.86, 7.61, 7.04], [-8.2, 3.22, 6.86], [-10.07, 0.65, 6.75], [-8.24, 8.36, 6.81], [-10.05, 5.85, 6.8], [-5.5, 0.0, 8.32], [-7.28, 7.72, 8.33], [-0.01, 5.15, 8.32], [-7.29, 2.59, 8.35], [-10.91, 8.32, 8.39], [-7.3, 5.78, 8.36], [-5.52, 3.2, 8.37], [-7.3, 0.69, 8.36], [-8.22, 5.14, 9.97], [-10.03, 2.58, 9.98], [-8.21, 0.01, 9.98], [-10.03, 7.72, 9.98], [-8.17, 3.17, 9.96], [-10.05, 0.63, 9.94], [-8.24, 8.34, 9.95], [-10.04, 5.81, 9.95], [-5.47, 10.27, 11.54], [-7.3, 7.72, 11.54], [-10.94, 5.16, 11.54], [-7.3, 2.59, 11.54], [-10.91, 8.31, 11.54], [-7.3, 5.77, 11.54], [-5.51, 3.21, 11.54], [-7.29, 0.69, 11.54], [-8.21, 5.14, 13.12], [-10.04, 2.58, 13.12], [-8.2, 0.02, 13.12], [-10.03, 7.72, 13.12], [-8.17, 3.17, 13.12], [-10.04, 0.64, 13.12], [-8.25, 8.34, 13.12], [-10.03, 5.83, 13.12], [-5.47, 10.27, 14.7], [-7.3, 7.72, 14.7], [-10.94, 5.16, 14.7], [-7.3, 2.59, 14.7], [-10.91, 8.31, 14.7], [-7.3, 5.77, 14.7], [-5.51, 3.21, 14.7], [-7.29, 0.69, 14.7], [-8.21, 5.14, 16.28], [-10.04, 2.58, 16.28], [-8.2, 0.02, 16.28], [-10.03, 7.72, 16.28], [-8.17, 3.17, 16.28], [-10.04, 0.64, 16.28], [-8.25, 8.34, 16.28], [-10.03, 5.83, 16.28], [-5.47, 10.27, 17.86], [-7.3, 7.72, 17.86], [-10.94, 5.16, 17.86], [-7.3, 2.59, 17.86], [-10.91, 8.31, 17.86], [-7.3, 5.77, 17.86], [-5.51, 3.21, 17.86], [-7.29, 0.69, 17.86], [-8.22, 5.13, 19.42], [-10.04, 2.58, 19.44], [-8.2, 0.02, 19.45], [-10.03, 7.71, 19.41], [-8.19, 3.18, 19.43], [-10.03, 0.64, 19.42], [-8.25, 8.34, 19.43], [-10.05, 5.81, 19.47], [-5.48, 10.27, 21.01], [-7.28, 7.73, 20.99], [-0.02, 5.14, 21.08], [-7.32, 2.58, 20.99], [-10.93, 8.31, 20.96], [-7.29, 5.78, 20.98], [-5.53, 3.21, 20.98], [-7.29, 0.69, 21.05], [-8.23, 5.18, 22.5], [-10.14, 2.49, 22.64], [-8.13, 10.28, 22.7], [-10.01, 7.75, 22.48], [-8.27, 3.19, 22.58], [-10.0, 0.57, 22.55], [-8.22, 8.33, 22.56], [-10.05, 5.84, 22.64], [-5.25, 0.27, 24.26], [-7.5, 7.63, 24.24], [-10.98, 6.22, 24.42], [-7.13, 2.56, 23.95], [-10.92, 8.17, 24.06], [-7.47, 5.6, 24.2], [-5.41, 3.16, 24.05], [-7.21, 0.69, 24.29], [-7.64, 7.21, 38.04], [-9.82, 8.24, 36.55], [-7.64, 7.22, 34.76], [-9.83, 8.25, 33.06], [-7.64, 7.22, 31.34], [-9.95, 8.19, 29.66], [-7.77, 7.51, 28.22], [-9.87, 8.4, 26.15], [-4.35, 8.24, 38.04], [-6.54, 9.27, 36.55], [-4.35, 8.24, 34.76], [-6.54, 9.27, 33.06], [-4.35, 8.25, 31.34], [-6.49, 9.34, 29.69], [-4.35, 8.31, 28.11], [-6.28, 9.01, 26.25], [-1.07, 9.27, 38.04], [-3.25, 10.3, 36.55], [-1.07, 9.27, 34.76], [-3.26, 10.3, 33.06], [-1.07, 9.27, 31.34], [-3.18, 0.05, 29.61], [-0.97, 9.47, 28.03], [-2.96, 10.17, 26.08], [-6.54, 4.13, 38.04], [-8.73, 5.16, 36.55], [-6.54, 4.13, 34.76], [-8.73, 5.16, 33.06], [-6.54, 4.14, 31.34], [-8.7, 5.17, 29.58], [-6.45, 3.73, 28.1], [-9.32, 4.11, 24.93], [-3.26, 5.16, 38.04], [-5.44, 6.19, 36.55], [-3.26, 5.16, 34.76], [-5.45, 6.19, 33.06], [-3.26, 5.16, 31.34], [-5.49, 6.18, 29.54], [-3.37, 5.09, 28.04], [-7.17, 5.67, 26.4], [0.03, 6.19, 38.04], [-2.16, 7.21, 36.55], [0.03, 6.19, 34.76], [-2.16, 7.22, 33.06], [0.03, 6.19, 31.34], [-2.16, 7.19, 29.42], [-10.07, 5.82, 27.11], [-3.84, 6.81, 25.76], [-5.45, 1.05, 38.04], [-7.64, 2.08, 36.55], [-5.45, 1.05, 34.76], [-7.64, 2.08, 33.06], [-5.45, 1.05, 31.34], [-7.66, 2.03, 29.75], [-5.31, 0.98, 27.9], [-7.71, 1.53, 26.41], [-2.16, 2.08, 38.04], [-4.35, 3.1, 36.55], [-2.16, 2.08, 34.76], [-4.35, 3.11, 33.06], [-2.16, 2.08, 31.34], [-4.32, 3.08, 29.68], [-2.39, 2.21, 27.74], [-4.55, 3.15, 26.08], [-9.83, 3.1, 38.04], [-1.06, 4.13, 36.55], [-9.83, 3.11, 34.76], [-1.07, 4.14, 33.06], [-9.83, 3.11, 31.34], [-1.0, 4.15, 29.5], [-9.59, 3.12, 27.92], [-1.4, 4.55, 26.14], [-8.73, 10.3, 38.04], [0.03, 1.05, 36.55], [-8.73, 10.3, 34.76], [0.03, 1.05, 33.06], [-8.73, 10.3, 31.34], [0.02, 1.12, 29.68], [-8.86, 10.23, 28.18], [-0.1, 1.54, 26.36]], "largest_force_eV_per_A": 0.041}, "notes_on_the_results": {"warnings": ["The joined cell has rearranged, moving an atom of Lu in LuPd by 1.8 Å, and another search could end elsewhere."]}, "run_times": ["structure search with the learned potential PET-MAD and D3 (272 atoms): 755 s on 16 vCPUs (Intel Xeon).", "r²SCAN+rVV10 potentials and edges of a bulk crystal in our DFT code (8 atoms): 8 s on 16 vCPUs (Intel Xeon).", "HSE06 band edges of a bulk crystal in our DFT code (8 atoms): 14 s on 16 vCPUs (Intel Xeon).", "r²SCAN+rVV10 relaxation of a slab in our DFT code, 6 runs (80 to 272 atoms): 655 to 34,785 s each on 16 vCPUs (Intel Xeon).", "r²SCAN+rVV10 single point of a slab in our DFT code, 2 runs (272 atoms): 3,224 to 3,500 s each on 60 vCPUs (Intel Xeon).", "r²SCAN+rVV10 relaxation of a slab in our DFT code (192 atoms): 152 s on 16 vCPUs (Intel Xeon).", "r²SCAN+rVV10 single point of a slab in our DFT code (192 atoms): 308 s on 16 vCPUs (Intel Xeon).", "r²SCAN+rVV10 single point of a slab in our DFT code, 2 runs (80 atoms): 458 to 666 s each on 16 vCPUs (Intel Xeon)."]}